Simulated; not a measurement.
{"kind": "a ferroelectric domain wall in a random alloy", "material": "Zr₀.₉₅₈Si₀.₀₄₂O₂", "phase": "the polar orthorhombic phase (Pca2₁), with its long axis a, its polar and spacer layers of oxygen stacked along b, and its polar axis c. Its non-polar parent is taken as the cubic fluorite", "condition": "on its own relaxed lattice", "wall": "180° wall on (010), with the tetragonal pattern kept and the polar layers in register", "domains": "B is A under the operation (−a,b,−c) about a cation's site of the cubic fluorite. The tetragonal pattern is the oxygen columns' alternating shift along a.", "route": "As the wall moves, each oxygen stays within its own tetrahedron of cations.", "method": "Plane-wave PAW DFT at 0 K, with no applied field and no zero-point energy, in the DFT code, whose builds are named with the runs below. The main method is r²SCAN+rVV10, on whose forces the structures were relaxed. The periodic cell has 216 sites and two walls, and is 45 Å long. It holds one random arrangement (number 1), with the guests spread evenly over the planes, and its lattice is the single domain's, relaxed in the host's shape. The wall's energy is the mean of four walls, from two cells in which the domains have changed places, so that the alloy's local preference for either domain cancels. One wall was then put at four places, 5.0 Å apart, which climbing elastic bands join. The learned potential PET-MAD proposed starts and steps. It relaxed 6 shaken copies of each single domain, 11 of each place of the wall and several starting paths for each band, and DFT tried the lowest. A copy of a single domain in which a row had reversed wasn't counted, though in a rich alloy one can be lower. The values in r²SCAN, PBEsol, LDA and HSE06 are single points on the main method's structures, stretched as each one's lattice of the pure host is, which tend to agree better than separate relaxations would. At this wall the LDA can favour the form halfway through a step, where it usually has no point. So its barriers, which count from a band's ends, can lie far under its highest climbs, as they did by 21 to 69% in three alloys that are rich in Zr. In a rich alloy the pure host's stretch leaves the other methods under stress. The DFT code's energies are on a shifted 2×2×1 k-mesh, at a cutoff of 540 eV (510 in HSE06). Its search for lower electronic states was on for each of those points, which were closed shells, without spin.", "no_result": "As the two cells relaxed, 8 of their rows moved by over a third of a reversal. So little or none of the narrower domain may be left, and they give no energy of a wall.", "run_times": ["r²SCAN+rVV10 relaxation of the unit cell, with starts or steps proposed by the learned potential PET-MAD, and its Berry phases (12 atoms): 42 s on 8 vCPUs (AMD EPYC).", "r²SCAN+rVV10 relaxations and elastic bands of a clean wall in the DFT code, with starts or steps proposed by the learned potential PET-MAD and a rough term for long-range fields (108 atoms): 2,307 s on 16 vCPUs (AMD EPYC).", "r²SCAN+rVV10 single points, with a search for lower electronic states, 2 runs (108 to 216 atoms): 869 to 915 s each on 16 vCPUs (AMD EPYC).", "r²SCAN+rVV10 relaxations of the alloy's two single domains, in the DFT code, with starts or steps proposed by the learned potential PET-MAD (216 atoms): 1,327 s on 16 vCPUs (Intel Xeon).", "r²SCAN+rVV10 relaxations of the alloy with the wall at one place, in the DFT code, with starts or steps proposed by the learned potential PET-MAD, 5 runs (216 atoms): 359 to 637 s each on 16 vCPUs (AMD EPYC, Intel Xeon).", "r²SCAN+rVV10 elastic bands of one step of the wall, in the DFT code, with starts or steps proposed by the learned potential PET-MAD (216 atoms): 3,174 s on 16 vCPUs (Intel Xeon).", "r²SCAN relaxation of the unit cell, with starts or steps proposed by the learned potential PET-MAD, and its Berry phases (12 atoms): 49 s on 8 vCPUs (AMD EPYC).", "r²SCAN single points, with a search for lower electronic states (216 atoms): 1,752 s on 16 vCPUs (Intel Xeon).", "PBEsol relaxation of the unit cell, with starts or steps proposed by the learned potential PET-MAD, and its Berry phases (12 atoms): 51 s on 8 vCPUs (AMD EPYC).", "PBEsol single points, with a search for lower electronic states (216 atoms): 842 s on 16 vCPUs (Intel Xeon).", "LDA relaxation of the unit cell, with starts or steps proposed by the learned potential PET-MAD, and its Berry phases (12 atoms): 42 s on 8 vCPUs (AMD EPYC).", "LDA single points, with a search for lower electronic states (216 atoms): 399 s on 16 vCPUs (Intel Xeon).", "HSE06 relaxation of the unit cell, with starts or steps proposed by the learned potential PET-MAD (12 atoms): 51 s on 8 vCPUs (AMD EPYC).", "HSE06 single points, with a search for lower electronic states (216 atoms): 2,770 s on 32 vCPUs (AMD EPYC)."]}